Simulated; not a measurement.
{"material": "C2/m Pt₃Si(11-1) on P-3m1 HfS₂(0001)", "family": "metals on semiconductors and insulators", "design": {"substrate": "HfS2", "film": "Pt3Si", "fit": 1}, "method": "One abrupt interface between two stoichiometric slabs in vacuum, at 0 K, with the film strained to the substrate. Indices are on the axes of each space group's standard setting. Each crystal was relaxed beforehand in r²SCAN+rVV10 in VASP. The learned potential PET-MAD ranked its faces and endings, and with D3 chose the arrangement, and but for magnetic metals and some other magnets set the film's thinning and inner displacements and each slab's far face, which DFT holds as they are. r²SCAN+rVV10 in our DFT code (PAW, 480 eV, dipole correction) relaxed up to 6 Å on each side of the interface, and the same atoms of each slab alone, for up to three pairs of endings. The values are those of the pair with the highest work of separation less the cost of its two cuts, which is the potential's less what the bare slabs gain in DFT. Band edges are those of the unstrained bulk crystals in HSE06, plus any spin–orbit shift from r²SCAN in VASP, lined up by the atoms' potentials in each slab's middle, and followed to the interface along any field there.", "check_against_measurements": {"summary": "The barriers were compared with published measurements on 249 pairs, whatever face was measured and with a pair's two barriers related by its measured gap, and were 0.45 eV off for electrons and 0.53 for holes (root mean square), with the largest misses on wide gaps. Their differences between two substrates under one metal beat predicting none, though for electrons only narrowly without the gaps of over 5 eV, but those between two metals on one substrate didn't: they were 0.44 eV off against 0.38, though 70% of those measured at 0.2 eV or more had the right sign. The works were compared with those of 62 pairs, mostly from liquid drops on ceramics or glass and then raised by 28% (the median by which the solid metals' calculated surface energies exceed their liquids' measured surface tensions), and were 0.76 J/m² too high on average, most of all on nitrides, SiC and diamond, and their differences were worse than predicting none (1.04 against 0.54 J/m²). The dipole is unchecked. Where two metals' barriers were calculated to differ by 0.65 eV or more, the measured difference was typically a third of that, so a ranking of metals is the calculation's, and may not hold in real contacts. The 25 electron barriers that were calculated at 0.6 eV or less, with 1.5 eV or more for holes, were 0.5 eV too low on average. About a fifth of the library was added after this comparison: most of its magnets, ordered alloys and semimetals, every crystal of over 24 atoms, and those with Pr, Nd or a noble gas. Eleven electron barriers with those metals, seven of them Cr's, were then 0.77 eV off, or 0.43 without Cr on BN, which was 2.2 eV too low. Three more were stopped unfinished.", "properties": {"electron barrier": {"bar": "missed, with an error in a change of substrate of 0.63 eV, against a bar of 0.40 and 1.31 for predicting no change", "least_change_taken_as_resolved": "0.65 eV"}, "hole barrier": {"bar": "missed, with an error in a change of substrate of 0.80 eV, against a bar of 0.40 and 1.71 for predicting no change", "least_change_taken_as_resolved": "0.8 eV"}}, "failed": {"a barrier's change between two metals on one substrate": "an error of 0.44 eV, against a bar of 0.40 and 0.38 for predicting no change", "work of separation": "an error in a change of 1.04 J/m², against a bar of 0.45 and 0.54 for predicting no change"}}, "known_limit": "Against measurements of liquid metals on crystals with a gap, this method's works of separation did worse than predicting no change. They are those of ideal, clean faces, and can be many times the measured ones, above all on diamond, SiC and nitrides.", "warnings": ["Nothing tests how far the two crystals would react in time, or whether this interface could be grown. Other faces, endings or oxygen contents can give very different values."], "caution": "Some of these results are doubtful; see the notes after them.", "substrate": {"formula": "HfS2", "space_group": "P-3m1", "lattice_lengths_A": [3.63, 3.63, 5.885], "face": "(0001)", "cells_in_the_ending": 1, "outer_planes_before_relaxing": "S, Hf at 1.4 Å, S at 2.9 Å", "on_the_relaxed_bare_face": "each element's outermost atom lies at a depth of 0.0 Å for S and 1.4 Å for Hf", "hse06_gap_eV": 1.85, "r2scan_rvv10_gap_without_spin_orbit_coupling_eV": 1.33, "spin_orbit_coupling_included": true, "bare_ionisation_energy_eV": 6.81, "bare_electron_affinity_eV": 4.96}, "film": {"formula": "Pt3Si", "space_group": "C2/m", "lattice_lengths_A": [7.682, 7.844, 5.382], "face": "(11-1)", "cells_in_the_ending": 1, "outer_planes_before_relaxing": "Pt, Pt₂Si at 0.7 Å, Pt₂Si at 2.5 Å", "on_the_relaxed_bare_face": "each element's outermost atom lies at a depth of 0.0 Å for Pt and 0.3 Å for Si", "note": "The lattice lengths are the unstrained crystal's, and the bare levels the strained film's.", "bare_work_function_eV": 5.39}, "fit": "3 cells of Pt₃Si(11-1) on 7 of HfS₂(0001), with [011] along [5-4-10], in 79.9 Å² and 156 atoms; the film is strained by +1.2% and −1.5% in the plane and +0.4% along its normal", "values": {"electron_barrier_eV": 0.25, "hole_barrier_eV": 1.59, "work_of_separation_J_per_m2": 0.83, "shortest_distance_across_A": 2.37, "interface_dipole_eV": 0.18}, "standard_errors": {"electron_barrier_eV": 0.2, "hole_barrier_eV": 0.2, "interface_dipole_eV": 0.2}, "definitions": {"electron_barrier_eV": "The substrate's conduction edge less the Fermi level.", "hole_barrier_eV": "The Fermi level less the substrate's valence edge.", "work_of_separation_J_per_m2": "The energy to part the interface into two relaxed slabs, with the film still strained.", "shortest_distance_across_A": "The shortest distance between an atom of the substrate and one of the film.", "interface_dipole_eV": "How far joining raises the film's levels against the substrate's, from where a common vacuum level puts them.", "standard_errors": "Rough allowances for tied endings, a field in a slab, charge in r²SCAN's bands or a semimetal's gap on the k-mesh. They aren't statistical, and leave out the method's own error."}, "search": ["the learned potential PET-MAD, with D3's dispersion, relaxed 64 placings of 2 pairs of endings, and has a work of separation of 0.95 J/m² for this one", "HfS₂ ends, before relaxing and in one cell of its face, in S, Hf at 1.4 Å, S at 2.9 Å", "Pt₃Si ends, before relaxing and in one cell of its face, in Pt, Pt₂Si at 0.7 Å, Pt₂Si at 2.5 Å"], "other_endings": ["in the same DFT with Pt₃Si ending in Pt₂Si, Pt at 0.8 Å, Pt at 2.0 Å, Pt₂Si at 2.7 Å, which ranks 0.12 J/m² behind: electron barrier 0.25 eV, hole barrier 1.60 eV, dipole +0.17 eV and work of separation 0.76 J/m², with a bare work function of 5.38 eV for Pt₃Si and Pt–S nearest across (its joined cell's furthest atom, of Si, moved 0.85 Å; less sure, for charge in r²SCAN's own bands)"], "bonding": "shortest distance across 2.37 Å (Pt–S, the film's atom first); contacts within 1.17 times their covalent radii and 0.7 Å of both atoms' shortest: Pt–S 7.5 per nm² at 2.37–2.63 Å", "structure": {"cell_A": [[-1.815, 9.431, 0.0], [-7.26, -6.287, 0.0], [0.0, 0.0, 48.0]], "symbols": "S Hf S S Hf S S Hf S S Hf S S Hf S S Hf S S Hf S S Hf S S Hf S S Hf S S Hf S S Hf S S Hf S S Hf S S Hf S S Hf S S Hf S S Hf S S Hf S S Hf S S Hf S S Hf S S Hf S S Hf S S Hf S S Hf S S Hf S S Hf S Pt Pt Si Pt Pt Si Pt Pt Pt Pt Si Pt Pt Si Pt Pt Pt Pt Si Pt Pt Si Pt Pt Pt Pt Si Pt Pt Si Pt Pt Pt Pt Si Pt Pt Si Pt Pt Pt Pt Si Pt Pt Si Pt Pt Pt Pt Si Pt Pt Si Pt Pt Pt Pt Si Pt Pt Si Pt Pt Pt Pt Si Pt Pt Si Pt Pt", "substrate_atoms": 84, "positions_from_the_learned_potential_A": [[-3.63, -2.1, 6.82], [-5.45, -3.16, 8.26], [-5.45, -1.06, 9.69], [-3.63, -2.1, 12.7], [-5.44, -3.14, 14.14], [-5.44, -1.05, 15.57], [-3.63, -2.1, 18.59], [-5.44, -3.14, 20.02], [-5.44, -1.05, 21.46], [-3.71, -2.1, 24.43], [-5.45, -3.15, 25.95], [-5.52, -0.95, 27.28], [-5.45, 1.04, 6.82], [-7.27, -0.01, 8.26], [-7.26, 2.09, 9.69], [-5.44, 1.05, 12.7], [-7.26, 0.0, 14.14], [-7.26, 2.1, 15.57], [-5.44, 1.05, 18.59], [-7.26, 0.0, 20.02], [-7.26, 2.1, 21.46], [-5.43, 1.1, 24.39], [-7.29, 0.02, 25.69], [-7.34, 2.01, 27.32], [-1.82, 1.04, 6.82], [-3.64, -0.01, 8.26], [-3.63, 2.09, 9.69], [-1.81, 1.05, 12.7], [-3.63, 0.0, 14.14], [-3.63, 2.1, 15.57], [-1.81, 1.05, 18.59], [-3.63, 0.0, 20.02], [-3.63, 2.1, 21.46], [-1.82, 1.01, 24.37], [-3.63, 0.03, 25.81], [-3.56, 2.13, 27.28], [-3.63, 4.18, 6.82], [-5.45, 3.13, 8.26], [-5.45, 5.23, 9.69], [-3.63, 4.19, 12.7], [-5.44, 3.14, 14.14], [-5.44, 5.24, 15.57], [-3.63, 4.19, 18.59], [-5.44, 3.14, 20.02], [-5.44, 5.24, 21.46], [-3.71, 4.18, 24.37], [-5.46, 3.12, 25.9], [-5.34, 5.24, 27.35], [-7.26, 4.18, 6.82], [-1.82, 9.42, 8.26], [-7.26, -4.2, 9.69], [-7.26, 4.19, 12.7], [0.0, 0.0, 14.14], [-7.26, -4.19, 15.57], [-7.26, 4.19, 18.59], [0.0, 0.0, 20.02], [-7.26, -4.19, 21.46], [-7.27, 4.2, 24.51], [-0.05, -0.02, 25.88], [-7.36, -4.19, 27.27], [-7.26, -2.1, 6.82], [-1.82, 3.13, 8.26], [-1.82, 5.23, 9.69], [-7.26, -2.1, 12.7], [-1.81, 3.14, 14.14], [-1.81, 5.24, 15.57], [-7.26, -2.1, 18.59], [-1.81, 3.14, 20.02], [-1.81, 5.24, 21.46], [-7.19, -2.14, 24.39], [-1.84, 3.16, 25.7], [-1.79, 5.25, 27.15], [-1.82, 7.33, 6.82], [-3.64, 6.27, 8.26], [-1.82, -1.06, 9.69], [-1.81, 7.33, 12.7], [-3.63, 6.29, 14.14], [-1.81, -1.05, 15.57], [-1.81, 7.33, 18.59], [-3.63, 6.29, 20.02], [-1.81, -1.05, 21.46], [-1.85, 7.39, 24.34], [-3.64, 6.3, 25.74], [-1.9, -1.1, 27.31], [-6.35, -3.38, 41.18], [-5.81, 4.35, 40.95], [-6.82, 1.39, 40.92], [-8.39, 3.22, 40.74], [-8.18, 0.92, 38.94], [-0.99, -0.74, 39.11], [-7.21, -4.14, 38.78], [-7.0, 3.43, 38.27], [-1.16, 0.46, 37.02], [-8.25, 1.77, 36.4], [-7.22, 4.71, 36.34], [-7.29, -3.21, 36.22], [-6.84, -5.56, 34.57], [-6.91, 1.19, 34.46], [-7.7, -1.1, 34.41], [-2.11, 7.52, 33.75], [-7.12, 2.49, 32.56], [-6.91, -4.67, 32.02], [-2.23, 8.7, 31.66], [-7.76, -0.17, 31.82], [-7.62, -2.42, 30.16], [-7.26, 4.53, 30.1], [-8.27, 1.64, 29.75], [-0.41, 1.22, 29.44], [-2.72, 7.1, 41.18], [-7.63, -0.89, 40.95], [-1.37, 2.43, 40.92], [-2.95, 4.27, 40.74], [-2.74, 1.96, 38.94], [-4.61, 3.45, 39.11], [-3.58, 6.34, 38.78], [-1.56, 4.48, 38.27], [-4.79, 4.65, 37.02], [-2.81, 2.82, 36.4], [-1.78, 5.76, 36.34], [-3.66, 7.27, 36.22], [-3.21, 4.92, 34.57], [-1.47, 2.24, 34.46], [-2.25, -0.06, 34.44], [-3.9, 2.28, 33.77], [-1.69, 3.52, 32.53], [-3.27, 5.84, 31.95], [-4.02, 3.5, 31.71], [-2.25, 0.82, 31.85], [-2.04, -1.39, 29.92], [-1.93, 5.66, 29.85], [-2.95, 2.61, 29.73], [-4.24, 5.19, 29.54], [-4.54, 1.86, 41.18], [-2.18, 0.16, 40.95], [-5.0, 6.63, 40.92], [-4.76, -0.97, 40.74], [-4.55, -3.28, 38.94], [-6.43, -1.79, 39.11], [-5.4, 1.1, 38.78], [-3.37, -0.76, 38.27], [-6.61, -0.59, 37.02], [-4.62, -2.42, 36.4], [-3.59, 0.52, 36.34], [-5.48, 2.03, 36.22], [-5.03, -0.32, 34.57], [-5.1, 6.43, 34.46], [-5.87, 4.11, 34.48], [-5.72, -2.93, 33.79], [-3.43, -1.7, 32.51], [-5.11, 0.59, 31.99], [-5.91, -1.71, 31.79], [-5.89, 5.02, 31.99], [-5.72, 2.71, 30.16], [-3.67, 0.35, 30.04], [-4.68, -2.63, 29.99], [-5.85, -0.2, 29.5]], "relaxed_positions_A": [[-3.63, -2.1, 6.82], [-5.45, -3.16, 8.26], [-5.45, -1.06, 9.69], [-3.63, -2.1, 12.7], [-5.44, -3.14, 14.14], [-5.44, -1.05, 15.57], [-3.63, -2.1, 18.59], [-5.44, -3.14, 20.02], [-5.44, -1.05, 21.46], [-3.73, -2.11, 24.46], [-5.43, -3.17, 26.01], [-5.51, -0.95, 27.33], [-5.45, 1.04, 6.82], [-7.27, -0.01, 8.26], [-7.26, 2.09, 9.69], [-5.44, 1.05, 12.7], [-7.26, 0.0, 14.14], [-7.26, 2.1, 15.57], [-5.44, 1.05, 18.59], [-7.26, 0.0, 20.02], [-7.26, 2.1, 21.46], [-5.43, 1.08, 24.4], [-7.28, -0.0, 25.71], [-7.33, 2.01, 27.33], [-1.82, 1.04, 6.82], [-3.64, -0.01, 8.26], [-3.63, 2.09, 9.69], [-1.81, 1.05, 12.7], [-3.63, 0.0, 14.14], [-3.63, 2.1, 15.57], [-1.81, 1.05, 18.59], [-3.63, 0.0, 20.02], [-3.63, 2.1, 21.46], [-1.82, 1.01, 24.39], [-3.63, 0.01, 25.85], [-3.57, 2.13, 27.3], [-3.63, 4.18, 6.82], [-5.45, 3.13, 8.26], [-5.45, 5.23, 9.69], [-3.63, 4.19, 12.7], [-5.44, 3.14, 14.14], [-5.44, 5.24, 15.57], [-3.63, 4.19, 18.59], [-5.44, 3.14, 20.02], [-5.44, 5.24, 21.46], [-3.71, 4.17, 24.38], [-5.46, 3.11, 25.9], [-5.31, 5.21, 27.37], [-7.26, 4.18, 6.82], [-1.82, 9.42, 8.26], [-7.26, -4.2, 9.69], [-7.26, 4.19, 12.7], [0.0, 0.0, 14.14], [-7.26, -4.19, 15.57], [-7.26, 4.19, 18.59], [0.0, 0.0, 20.02], [-7.26, -4.19, 21.46], [-7.28, 4.2, 24.54], [-0.06, -0.01, 25.91], [-7.37, -4.21, 27.33], [-7.26, -2.1, 6.82], [-1.82, 3.13, 8.26], [-1.82, 5.23, 9.69], [-7.26, -2.1, 12.7], [-1.81, 3.14, 14.14], [-1.81, 5.24, 15.57], [-7.26, -2.1, 18.59], [-1.81, 3.14, 20.02], [-1.81, 5.24, 21.46], [-7.19, -2.16, 24.43], [-1.86, 3.15, 25.73], [-1.8, 5.24, 27.17], [-1.82, 7.33, 6.82], [-3.64, 6.27, 8.26], [-1.82, -1.06, 9.69], [-1.81, 7.33, 12.7], [-3.63, 6.29, 14.14], [-1.81, -1.05, 15.57], [-1.81, 7.33, 18.59], [-3.63, 6.29, 20.02], [-1.81, -1.05, 21.46], [-1.84, 7.39, 24.37], [-3.64, 6.31, 25.74], [-1.91, -1.13, 27.34], [-6.37, -3.36, 41.19], [-5.83, 4.36, 40.97], [-6.83, 1.4, 40.94], [-8.41, 3.24, 40.76], [-8.2, 0.93, 38.96], [-1.0, -0.73, 39.12], [-7.23, -4.12, 38.79], [-7.02, 3.45, 38.29], [-1.18, 0.48, 37.04], [-8.27, 1.79, 36.41], [-7.24, 4.72, 36.35], [-7.31, -3.19, 36.24], [-6.86, -5.54, 34.59], [-6.93, 1.2, 34.47], [-7.72, -1.09, 34.42], [-2.09, 7.55, 33.77], [-7.13, 2.51, 32.56], [-6.91, -4.63, 32.04], [-2.22, 8.71, 31.67], [-7.76, -0.18, 31.83], [-7.6, -2.45, 30.17], [-7.24, 4.54, 30.12], [-8.25, 1.61, 29.77], [-0.38, 1.15, 29.5], [-2.74, 7.12, 41.19], [-7.65, -0.87, 40.97], [-1.39, 2.45, 40.94], [-2.97, 4.29, 40.76], [-2.76, 1.98, 38.96], [-4.63, 3.47, 39.12], [-3.6, 6.36, 38.79], [-1.58, 4.49, 38.29], [-4.81, 4.67, 37.04], [-2.83, 2.84, 36.41], [-1.8, 5.77, 36.35], [-3.68, 7.29, 36.24], [-3.23, 4.93, 34.59], [-1.49, 2.25, 34.47], [-2.26, -0.06, 34.45], [-3.9, 2.3, 33.79], [-1.69, 3.54, 32.55], [-3.25, 5.89, 31.97], [-4.02, 3.54, 31.74], [-2.24, 0.81, 31.87], [-2.06, -1.38, 29.89], [-1.92, 5.63, 29.85], [-2.91, 2.62, 29.8], [-4.24, 5.15, 29.6], [-4.56, 1.88, 41.19], [-2.2, 0.17, 40.97], [-5.02, 6.64, 40.94], [-4.78, -0.95, 40.76], [-4.57, -3.26, 38.96], [-6.45, -1.77, 39.12], [-5.42, 1.12, 38.79], [-3.39, -0.75, 38.29], [-6.62, -0.57, 37.04], [-4.64, -2.4, 36.41], [-3.61, 0.53, 36.35], [-5.5, 2.05, 36.24], [-5.05, -0.3, 34.59], [-5.12, 6.44, 34.47], [-5.88, 4.11, 34.48], [-5.73, -2.92, 33.82], [-3.43, -1.68, 32.53], [-5.1, 0.61, 32.02], [-5.9, -1.7, 31.8], [-5.88, 5.05, 32.01], [-5.71, 2.7, 30.18], [-3.68, 0.37, 30.06], [-4.66, -2.62, 29.99], [-5.86, -0.18, 29.54]], "largest_force_eV_per_A": 0.013}, "notes_on_the_results": {"warnings": ["The Fermi level has reached r²SCAN's own conduction band, whose carriers hold it back, so the barriers are less sure. The edges are read just behind the relaxed atoms."]}, "run_times": ["structure search with the learned potential PET-MAD and D3 (156 atoms): 370 s on 16 vCPUs (AMD EPYC).", "r²SCAN+rVV10 potentials and edges of a bulk crystal in our DFT code (3 atoms): 5 s on 16 vCPUs (AMD EPYC).", "HSE06 band edges of a bulk crystal in our DFT code (3 atoms): 8 s on 16 vCPUs (AMD EPYC).", "r²SCAN+rVV10 relaxation of a slab in our DFT code, 5 runs (72 to 156 atoms): 29 to 1,301 s each on 16 vCPUs (AMD EPYC, Intel Xeon).", "r²SCAN+rVV10 single point of a slab in our DFT code, 5 runs (72 to 156 atoms): 91 to 877 s each on 16 vCPUs (Intel Xeon)."]}